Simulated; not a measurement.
{"series": "Adsorption of the compounds MH4 on bare α-Al₂O₃(0001)", "what_changes": "the central atom M", "about": "These values are gathered from the members' own records, and the series may have further members that aren't given here. A pair of members is compared in the methods that have both. The methods disagree on it if two put it in opposite orders, each by more than any stated margin, and it's otherwise too close to tell if one is within that margin. Signs are counted likewise. A percentage is null where the mean size is within the margin. Agreement between methods doesn't show that they're right.", "quantities": [{"quantity": "adsorption energy, in eV", "methods_and_checks": ["Plane-wave PAW DFT, with one adsorbate in a periodic slab's cell. A learned potential proposed the poses, r²SCAN+rVV10 relaxed the best, and the other functionals took its lowest structure, which they relaxed again on metals and left as it was elsewhere, so another form may be lower in them. Each value is for the lowest structure found in which the adsorbate stays whole, counted from the clean slab and the free adsorbate, and is negative for binding. A member that reacted in every start, or in effect in its lowest structure, is missing. Reactions weren't searched for and no barrier was calculated, so a member with no remark on a lower product may be only metastable too. Members can also differ in their cell, as each one's coverage shows, and unlike surfaces in their slab's thickness and in how fully they're ended."], "members": [{"member": "CH4", "note": "0.7 per nm²; C partly bonded to the surface's Al at 2.38 Å", "r²SCAN+rVV10": -0.38, "rev-vdW-DF2": -0.29, "RPBE-D3": -0.26, "HSE06-D3": -0.4, "ωB97M-V": -0.37}, {"member": "SiH4", "note": "0.7 per nm²; H partly bonded to the surface's Al at 1.88 Å; the search also met a lower product of a reaction, at -1.11 eV in r²SCAN+rVV10; its class is unchecked against measurements", "r²SCAN+rVV10": -0.54, "rev-vdW-DF2": -0.48, "RPBE-D3": -0.49, "HSE06-D3": -0.64, "ωB97M-V": -0.53}, {"member": "GeH4", "note": "0.7 per nm²; H partly bonded to the surface's Al at 1.90 Å; its class is unchecked against measurements", "r²SCAN+rVV10": -0.53, "rev-vdW-DF2": -0.47, "RPBE-D3": -0.49, "HSE06-D3": -0.64, "ωB97M-V": -0.52}], "agreement": {"margin": 0.05, "all methods": {"on_each_member's_sign": {"agree": 3, "disagree": 0}, "on_each_pair's_order": {"agree": 2, "disagree": 0, "too_close_to_tell": 1}}, "rev-vdW-DF2 against r²SCAN+rVV10": {"on_each_member's_sign": {"agree": 3, "disagree": 0}, "on_each_pair's_order": {"agree": 2, "disagree": 0, "too_close_to_tell": 1}, "mean_difference": 0.07, "mean_absolute_difference_as_percent_of_the_mean_size": 14.5, "mean_absolute_difference_in_changes_between_members_as_percent_of_their_mean_size": 18.7}, "RPBE-D3 against r²SCAN+rVV10": {"on_each_member's_sign": {"agree": 3, "disagree": 0}, "on_each_pair's_order": {"agree": 2, "disagree": 0, "too_close_to_tell": 1}, "mean_difference": 0.07, "mean_absolute_difference_as_percent_of_the_mean_size": 14.5, "mean_absolute_difference_in_changes_between_members_as_percent_of_their_mean_size": 50.0}, "HSE06-D3 against r²SCAN+rVV10": {"on_each_member's_sign": {"agree": 3, "disagree": 0}, "on_each_pair's_order": {"agree": 2, "disagree": 0, "too_close_to_tell": 1}, "mean_difference": -0.0767, "mean_absolute_difference_as_percent_of_the_mean_size": 15.9, "mean_absolute_difference_in_changes_between_members_as_percent_of_their_mean_size": 56.2}, "ωB97M-V against r²SCAN+rVV10": {"on_each_member's_sign": {"agree": 3, "disagree": 0}, "on_each_pair's_order": {"agree": 2, "disagree": 0, "too_close_to_tell": 1}, "mean_difference": 0.01, "mean_absolute_difference_as_percent_of_the_mean_size": 2.1, "mean_absolute_difference_in_changes_between_members_as_percent_of_their_mean_size": 0.0}}}]}